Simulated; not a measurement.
{"material": "a (110) superlattice of perovskite SrTiO₃ and CaTiO₃, with 1 and 1 planes of cations in turn, stress-free", "wanted": "its energy against competing phases", "series": ["a (110) superlattice of perovskite SrTiO₃ and another oxide, with 1 and 1 planes of cations in turn, stress-free: that oxide changes", "a (hkl) superlattice of perovskite SrTiO₃ and CaTiO₃, with 1 and 1 planes of cations in turn, stress-free: the layers' plane changes", "a (110) superlattice of perovskite SrTiO₃ and CaTiO₃, stress-free: the number of planes of each changes"], "method": "Plane-wave PAW DFT in VASP 6.6.1 (a patched build, r10), at 0 K and without spin, in a neutral periodic cell, Sr₄Ca₄Ti₈O₂₄. It has a cutoff of 600 eV, mostly the GW potentials, a correction for Pulay stress, and 8 k-points, moved a quarter of a step off Γ. The learned potential PET-MAD searched for distortions from 34 shaken starts, and PBEsol relaxed its lowest minimum. Each functional relaxed the atoms and the lattice itself, and went on downhill wherever a vibration at Γ was unstable, alone or with a strain, whose stiffness was taken from the learned potential. So only distortions with this cell's period were tried. Each other phase has its own search and relaxations, in a cell and on a k-mesh of its own. HSE06's energies are for the r²SCAN+rVV10 structures, as PBEsol's on a fine k-mesh plus the hybrid's change from it on a coarse one.", "definitions": "A formula unit is that of the undoped host, SrTiO₃, with its share of any added or missing atoms. Energies have no zero-point or thermal part, and no surfaces. A cell's framework is the bonds of the cations on Ti's sites, up to 1.3 times each one's mean length. The cell counts as its phase while it keeps most of the ideal framework's bonds, gains few others, and keeps roughly its shape, so it may be tilted, distorted, or rebuilt around a dopant. Coordinations are Hoppe's effective ones. Other compounds of these elements, which weren't tried, may lie lower.", "known_errors": ["These energies have no check against measurements for such oxides.", "No superlattice has a check against measurements.", "In four cases, finer k-meshes moved these energies by up to 1.5 meV per formula unit (6% of that difference), and HSE06's by up to 4 meV (1% of that one).", "The learned potential slightly favours polar forms. Of the first 135 cells that were searched again from another seed, two ended lower, by 1 and 4 meV per formula unit. "], "a_formula_unit_could_split_into": {"perovskite SrTiO₃": 0.5, "perovskite CaTiO₃": 0.5}, "its energy over the compounds into which it could split, in meV per formula unit": {"r²SCAN+rVV10": 47.2, "PBEsol": 35.3, "LDA": 45.7, "HSE06": 39.3, "methods_agree_on_the_sign": "yes"}, "each_phase_in_r²SCAN+rVV10": {"perovskite": {"space_group": "P4_2mc", "a_b_c_A": [3.845, 3.845, 3.901], "volume_per_formula_unit_A3": 57.69, "mean_bond_A_and_coordination": {"Sr": [2.665, 10.3], "Ca": [2.486, 7.6], "Ti": [1.942, 5.6]}, "framework's_bonds": {"ideal": 48, "lost": 0, "new": 0}, "largest_shift_from_an_ideal_site_A": 0.45, "HSE06_gap_eV": 3.77}, "perovskite SrTiO₃": {"space_group": "Cc", "a_b_c_A": [3.899, 3.899, 3.894], "volume_per_formula_unit_A3": 59.2, "mean_bond_A_and_coordination": {"Sr": [2.743, 11.7], "Ti": [1.949, 5.9]}, "framework's_bonds": {"ideal": 24, "lost": 0, "new": 0}, "largest_shift_from_an_ideal_site_A": 0.13, "HSE06_gap_eV": 3.49}, "perovskite CaTiO₃": {"space_group": "Pnma", "a_b_c_A": [3.813, 3.813, 3.802], "volume_per_formula_unit_A3": 55.25, "mean_bond_A_and_coordination": {"Ca": [2.462, 7.7], "Ti": [1.953, 6.0]}, "framework's_bonds": {"ideal": 24, "lost": 0, "new": 0}, "largest_shift_from_an_ideal_site_A": 0.44, "HSE06_gap_eV": 3.97}}, "run_times": ["a search with the learned potential PET-MAD, 3 runs (20 to 40 atoms): 93 to 180 s each on 16 vCPUs (AMD EPYC).", "PBEsol relaxation in VASP, 2 runs (40 atoms): 182 to 200 s each on 32 vCPUs (Intel Xeon).", "PBEsol forces on displaced atoms in VASP, 3 runs (40 atoms): 828 to 1,343 s each on 32 vCPUs (AMD EPYC, Intel Xeon).", "r²SCAN+rVV10 relaxation in VASP (40 atoms): 834 s on 32 vCPUs (Intel Xeon).", "PBEsol permittivity and Born charges by perturbation theory in VASP, 2 runs (40 atoms): 1,451 to 1,533 s each on 32 vCPUs (AMD EPYC).", "r²SCAN+rVV10 forces on displaced atoms in VASP, 2 runs (40 atoms): 660 to 958 s each on 32 vCPUs (AMD EPYC, Intel Xeon).", "r²SCAN+rVV10 relaxation under constant forces in VASP (40 atoms): 1,119 s on 32 vCPUs (Intel Xeon).", "r²SCAN+rVV10 levels on a fine mesh in VASP (40 atoms): 787 s on 32 vCPUs (AMD EPYC).", "PBEsol relaxation under constant forces in VASP (40 atoms): 628 s on 32 vCPUs (AMD EPYC).", "PBEsol levels on a fine mesh in VASP, 2 runs (40 atoms): 301 to 546 s each on 32 vCPUs (Intel Xeon).", "LDA relaxation in VASP (40 atoms): 237 s on 32 vCPUs (Intel Xeon).", "LDA forces on displaced atoms in VASP (40 atoms): 712 s on 32 vCPUs (AMD EPYC).", "LDA permittivity and Born charges by perturbation theory in VASP (40 atoms): 1,317 s on 32 vCPUs (AMD EPYC).", "LDA relaxation under constant forces in VASP (40 atoms): 225 s on 32 vCPUs (AMD EPYC).", "LDA levels on a fine mesh in VASP (40 atoms): 711 s on 32 vCPUs (AMD EPYC).", "HSE06 single point in VASP, 3 runs (20 to 40 atoms): 371 to 884 s each on 32 vCPUs (AMD EPYC).", "dielectric-dependent hybrid single point in VASP (40 atoms): 856 s on 32 vCPUs (AMD EPYC).", "PBEsol relaxation in VASP, 4 runs (20 atoms): 103 to 316 s each on 16 vCPUs (AMD EPYC, Intel Xeon).", "PBEsol forces on displaced atoms in VASP, 4 runs (20 atoms): 582 to 1,289 s each on 16 vCPUs (AMD EPYC).", "r²SCAN+rVV10 relaxation in VASP, 3 runs (20 atoms): 293 to 1,237 s each on 16 vCPUs (AMD EPYC).", "PBEsol permittivity and Born charges by perturbation theory in VASP, 2 runs (20 atoms): 872 to 1,308 s each on 16 vCPUs (AMD EPYC).", "r²SCAN+rVV10 forces on displaced atoms in VASP, 6 runs (20 atoms): 498 to 1,066 s each on 16 vCPUs (AMD EPYC, Intel Xeon).", "LDA relaxation in VASP, 2 runs (20 atoms): 141 to 856 s each on 16 vCPUs (AMD EPYC).", "LDA forces on displaced atoms in VASP, 4 runs (20 atoms): 135 to 623 s each on 16 vCPUs (AMD EPYC).", "PBEsol levels on a fine mesh in VASP, 2 runs (20 atoms): 107 to 176 s each on 16 vCPUs (AMD EPYC, Intel Xeon)."]}